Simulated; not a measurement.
{"series": "Thermal ALD from Ir(C2H4)2(acac) and O3", "what_changes": "the film or its face", "about": "These values are gathered from the members' own records, and the series may have further members that aren't given here. A pair of members is compared in the methods that have both. The methods disagree on it if two put it in opposite orders, each by more than any stated margin, and it's otherwise too close to tell if one is within that margin. Signs are counted likewise. A percentage is null where the mean size is within the margin. Agreement between methods doesn't show that they're right.", "quantities": [{"quantity": "the lowest temperature at which the film grows, limited or not, in K", "methods_and_checks": ["Our own mean-field simulations of thermal ALD on one face of the film, every 25 °C from 50 to 650 °C, with rate constants from plane-wave DFT: rev-vdW-DF2's structures and vibrations, and each functional's single points. Doses are 10 Pa of the precursor for 2 s and 100 Pa of each co-reactant for 10 s. optB88-vdW is close kin to rev-vdW-DF2, and RPBE has no dispersion, which can give a molecule a false barrier to landing. The model has only the film's own surface and buries free carbon only where a quantity says so, so it can miss the decomposition that ends a real window. It assumes that by-products never return, so that an uphill cycle can run, that a dose of Si or B limits itself, and that just one layer of a compound film can react in a cycle, and mixes freely. It also assumes that H and a co-reactant's own species don't crowd the precursor's, though in DFT's layers they do. Many windows rest on that, so a note gives rev-vdW-DF2's value with shared crowding where it differs. Each cycle has its own list of steps, whose choice can change a carbon-bearing precursor's growth hundreds of times, and decide whether there is any. A full layer can jam, since a step's products need their whole size in it, which can give a false lack of growth. Growth can be very sensitive to those sizes: making one residue 7% smaller cut one cycle's a hundredfold, and giving fragments that differ only in H their own sizes, in place of one, moved some onsets by over 200 K, in several functionals alike. Growth counts as the film's where it's near its composition, the precursor doesn't go on depositing with its residues, and no one foreign solid stays favoured, with over one atom a nm² of its foreign elements on the face, through all the doses (in unlimited growth, the precursor's) of the last cycle, or of most of the last ones where they swing. One usually is after some dose, so a real film may be impure. Growth doesn't count as self-limited where a longer dose of the precursor, or of a co-reactant with Al or Zn, was found to raise the deposit steeply, to several layers. All four functionals put every checked deposition from a halide, a carbonyl or RuO4 too far uphill, by about half of its enthalpy's mean size, so a lack of growth, or etching, may be false even where they agree. This model missed our pass mark against published processes (70% of each outcome right, and temperatures within 50 K, better than guessing their median and 75% in order). So did an earlier version, whose cases guided its changes. It ran at its own doses, on flat faces, and is fitted to no case, but wasn't built blind to any. Growth counted, self-limited or not, at any temperature that the paper tried, unless one foreign solid stayed favoured. The figures are rev-vdW-DF2's. Its new cases are too few for a pass. Of 6 processes that grew the metal, it grew it in 3, but all of those are just old cases with one more dose. In 6 that grew an oxide or a nitride, it grew no metal, but nothing else either. For 7 precursors, its temperatures of decomposition were a mean 219 K from the published ones (42% of the absolute temperature; +162 K with its sign), or 120 K (23%; +40 K) if their carbon can become graphite, against 85 K for guessing their median. Many of the published ones are only upper bounds, and one is disputed. On the old cases, which are no test of the changes, it grew the metal in 19 of the 24 that did (RPBE in 4, and rev-vdW-DF2 in 2 if every adsorbate crowds every other), and wrongly in 3 of the 11 that didn't. It was off by 78 K (16%; +58 K) in 18 lowest reported temperatures of growth, against 47 K for guessing, and by 267 K (50%; +255 K) in 8 of decomposition, or 126 K (24%; +37 K) with graphite, against 86 K. Temperatures outside 50 to 650 °C count as those ends, and without graphite 9 of the 15 precursors didn't decompose below 650 °C. Most of the processes that grew the metal burn the ligands of Ru, Rh or Ir, and none confirms the model's growth from a chloride, or of a silicide or an aluminide. The model also missed our pass mark on published processes for Co, Cu, Ni, Pt, W and four nitrides, with no silicide or aluminide among them. They were listed beforehand, but the model was then changed after runs on closely related cycles, and a few weren't calculated. In rev-vdW-DF2 it grew the metal in 13 of 15 that did (7 if every adsorbate crowds every other, and 4 in RPBE), though two of those were only a Cu precursor's own decomposition. The count stayed at 13 until more of nitrogen's steps were added, which made it 14, but that came after these results had been seen, so the gain is no test. It grew the metal in just 2 of 12 more that had been set aside as poorer tests. It grew a conducting nitride in 2 of 10 that did, and only from 450 °C. Of 28 that gave an oxide, another nitride or nothing, it wrongly grew the conductor in 11 (4 with that crowding), and nothing in 14. With O₂ or O₃ as the only co-reactant, all 12 processes of Co, Cu, Ni and W really gave oxides, but it gave the metal in 7. It was off by a mean 122 K (23% of the absolute temperature; +89 K with its sign) in 11 lowest reported temperatures of growth, most of all on the nitrides, against 79 K for guessing their median. In 11 temperatures of decomposition, many only bounds and none on Cu or Ni, it was off by 264 K (51%; +264 K), or 135 K (26%; +84 K) with graphite, against 66 K. Those figures count as 650 °C the 2 that didn't grow below that, and the 7 that didn't decompose (1 with graphite)."], "members": [{"member": "Ir(100)", "note": "None up to 923 K in RPBE. Perhaps lower in rev-vdW-DF2. With shared crowding, 523 K. At 200 °C rev-vdW-DF2 favours solid C after Ir(C2H4)2(acac), by 1.00 eV an atom; and IrO2 after O3, by 0.51 eV an atom. The model keeps such atoms on top, for another dose to remove, so a real film may be less pure, or that solid. As the precursor lands, a ligand already lets go of much of its hold on the metal, so its binding includes that, and its first barriers aren't those of the whole molecule. Whether a search finds such a form is partly chance, and can make similar precursors' binding differ by over 2 eV. The precursor's carbon has no sink in the model's main runs, so any that stays shuts the face, and limits the growth by assumption. A lack of deposition by the precursor alone, or a window's upper end, is therefore no sign that it's stable. In the other limit, if its carbon can also become graphite with no barrier, which may be too easy, the precursor alone first goes on depositing at 175 °C in rev-vdW-DF2. Only bare C atoms and chains become graphite, so any other fragments can jam the face, and delay that by over 100 K. IrO2 or IrO3 leaves as fast as its vapour pressure in the model allows at 325 to 650 °C in rev-vdW-DF2; 500 to 650 °C in r²SCAN+rVV10; 350 to 650 °C in optB88-vdW. That rate is an upper bound, and the pressure can be several powers of ten off, so any etching, onset or end of growth there is unsure. Up to 400 °C the film is etched as IrO3 in only some functionals (400 °C in rev-vdW-DF2; 50 to 400 °C in RPBE), so that may be their error. At 50 °C that gas's vapour pressure is about 1e-21 Pa in rev-vdW-DF2, 1e-30 Pa in r²SCAN+rVV10, 1e-22 Pa in optB88-vdW and 1e2 Pa in RPBE.", "rev-vdW-DF2": 323.0, "r²SCAN+rVV10": 373.0, "optB88-vdW": 348.0}, {"member": "Ir(111)", "note": "None up to 923 K in RPBE. With shared crowding, 623 K. The cycles already deposit from 398 K in rev-vdW-DF2 (solid IrO2), 398 K in r²SCAN+rVV10 (solid IrO2) and 448 K in optB88-vdW (solid IrO2), and only the favouring of that solid keeps this from counting. How much of it would form wasn't calculated. At 275 °C rev-vdW-DF2 favours solid C after Ir(C2H4)2(acac), by 0.99 eV an atom; and IrO2 after O3, by 1.02 eV an atom. The model keeps such atoms on top, for another dose to remove, so a real film may be less pure, or that solid. The precursor's carbon has no sink in the model's main runs, so any that stays shuts the face, and limits the growth by assumption. A lack of deposition by the precursor alone, or a window's upper end, is therefore no sign that it's stable. In the other limit, if its carbon can also become graphite with no barrier, which may be too easy, the precursor alone first goes on depositing at 150 °C in rev-vdW-DF2. Only bare C atoms and chains become graphite, so any other fragments can jam the face, and delay that by over 100 K. IrO2 or IrO3 leaves as fast as its vapour pressure in the model allows at 325 to 350 and 425 to 650 °C in rev-vdW-DF2; 500 to 650 °C in r²SCAN+rVV10; 325 to 650 °C in optB88-vdW. That rate is an upper bound, and the pressure can be several powers of ten off, so any etching, onset or end of growth there is unsure. Up to 400 °C the film is etched as IrO3 in only some functionals (50 to 400 °C in RPBE), so that may be their error. At 50 °C that gas's vapour pressure is about 1e-21 Pa in rev-vdW-DF2, 1e-30 Pa in r²SCAN+rVV10, 1e-22 Pa in optB88-vdW and 1e2 Pa in RPBE. Near or below the simulated amounts of O*, DFT's layers rebuild the face or react, so their saturation is unsure, and a real face may go on reacting.", "rev-vdW-DF2": 423.0, "r²SCAN+rVV10": 448.0, "optB88-vdW": 473.0}, {"member": "Ir(211)", "note": "None up to 923 K in RPBE. With shared crowding, 648 K. The cycles already deposit from 448 K in rev-vdW-DF2 (solid IrO2), and only the favouring of that solid keeps this from counting. How much of it would form wasn't calculated. At 300 °C rev-vdW-DF2 favours solid C after Ir(C2H4)2(acac), by 1.05 eV an atom; and IrO2 after O3, by 1.06 eV an atom. The model keeps such atoms on top, for another dose to remove, so a real film may be less pure, or that solid. In the model all sites are alike, and each fragment and top has the best place that was found, so on this face every site can act as the step's edge, and the terraces have no paths of their own. The precursor's carbon has no sink in the model's main runs, so any that stays shuts the face, and limits the growth by assumption. A lack of deposition by the precursor alone, or a window's upper end, is therefore no sign that it's stable. In the other limit, if its carbon can also become graphite with no barrier, which may be too easy, the precursor alone first goes on depositing at 200 °C in rev-vdW-DF2. Only bare C atoms and chains become graphite, so any other fragments can jam the face, and delay that by over 100 K. IrO2 or IrO3 leaves as fast as its vapour pressure in the model allows at 325 and 400 to 650 °C in rev-vdW-DF2; 500 to 650 °C in r²SCAN+rVV10; 325 to 650 °C in optB88-vdW; 75 °C in RPBE. That rate is an upper bound, and the pressure can be several powers of ten off, so any etching, onset or end of growth there is unsure. Up to 400 °C the film is etched as IrO3 in only some functionals (400 °C in rev-vdW-DF2; 50 to 400 °C in RPBE), so that may be their error. At 50 °C that gas's vapour pressure is about 1e-21 Pa in rev-vdW-DF2, 1e-30 Pa in r²SCAN+rVV10, 1e-22 Pa in optB88-vdW and 1e2 Pa in RPBE. In rev-vdW-DF2 at 50 to 100 and 175 to 475 °C the cycles leave over 1.5 units of adsorbed oxide on each nm². It's crowded by its footprint, a rough rule on which the growth can depend strongly.", "rev-vdW-DF2": 473.0, "r²SCAN+rVV10": 473.0, "optB88-vdW": 498.0}], "agreement": {"margin": 25.0, "all methods": {"on_each_member's_sign": {"agree": 3, "disagree": 0}, "on_each_pair's_order": {"agree": 2, "disagree": 0, "too_close_to_tell": 1}}, "r²SCAN+rVV10 against rev-vdW-DF2": {"on_each_member's_sign": {"agree": 3, "disagree": 0}, "on_each_pair's_order": {"agree": 2, "disagree": 0, "too_close_to_tell": 1}, "mean_difference": 25.0, "mean_absolute_difference_as_percent_of_the_mean_size": 6.2, "mean_absolute_difference_in_changes_between_members_as_percent_of_their_mean_size": 33.3}, "optB88-vdW against rev-vdW-DF2": {"on_each_member's_sign": {"agree": 3, "disagree": 0}, "on_each_pair's_order": {"agree": 2, "disagree": 0, "too_close_to_tell": 1}, "mean_difference": 33.3, "mean_absolute_difference_as_percent_of_the_mean_size": 8.2, "mean_absolute_difference_in_changes_between_members_as_percent_of_their_mean_size": 16.7}}}, {"quantity": "the lowest temperature at which one dose of the precursor by itself leaves a C atom a nm² in broken ligands, in K", "methods_and_checks": ["Our own mean-field simulations of thermal ALD on one face of the film, every 25 °C from 50 to 650 °C, with rate constants from plane-wave DFT: rev-vdW-DF2's structures and vibrations, and each functional's single points. Doses are 10 Pa of the precursor for 2 s and 100 Pa of each co-reactant for 10 s. optB88-vdW is close kin to rev-vdW-DF2, and RPBE has no dispersion, which can give a molecule a false barrier to landing. The model has only the film's own surface and buries free carbon only where a quantity says so, so it can miss the decomposition that ends a real window. It assumes that by-products never return, so that an uphill cycle can run, that a dose of Si or B limits itself, and that just one layer of a compound film can react in a cycle, and mixes freely. It also assumes that H and a co-reactant's own species don't crowd the precursor's, though in DFT's layers they do. Many windows rest on that, so a note gives rev-vdW-DF2's value with shared crowding where it differs. Each cycle has its own list of steps, whose choice can change a carbon-bearing precursor's growth hundreds of times, and decide whether there is any. A full layer can jam, since a step's products need their whole size in it, which can give a false lack of growth. Growth can be very sensitive to those sizes: making one residue 7% smaller cut one cycle's a hundredfold, and giving fragments that differ only in H their own sizes, in place of one, moved some onsets by over 200 K, in several functionals alike. Growth counts as the film's where it's near its composition, the precursor doesn't go on depositing with its residues, and no one foreign solid stays favoured, with over one atom a nm² of its foreign elements on the face, through all the doses (in unlimited growth, the precursor's) of the last cycle, or of most of the last ones where they swing. One usually is after some dose, so a real film may be impure. Growth doesn't count as self-limited where a longer dose of the precursor, or of a co-reactant with Al or Zn, was found to raise the deposit steeply, to several layers. All four functionals put every checked deposition from a halide, a carbonyl or RuO4 too far uphill, by about half of its enthalpy's mean size, so a lack of growth, or etching, may be false even where they agree. This model missed our pass mark against published processes (70% of each outcome right, and temperatures within 50 K, better than guessing their median and 75% in order). So did an earlier version, whose cases guided its changes. It ran at its own doses, on flat faces, and is fitted to no case, but wasn't built blind to any. Growth counted, self-limited or not, at any temperature that the paper tried, unless one foreign solid stayed favoured. The figures are rev-vdW-DF2's. Its new cases are too few for a pass. Of 6 processes that grew the metal, it grew it in 3, but all of those are just old cases with one more dose. In 6 that grew an oxide or a nitride, it grew no metal, but nothing else either. For 7 precursors, its temperatures of decomposition were a mean 219 K from the published ones (42% of the absolute temperature; +162 K with its sign), or 120 K (23%; +40 K) if their carbon can become graphite, against 85 K for guessing their median. Many of the published ones are only upper bounds, and one is disputed. On the old cases, which are no test of the changes, it grew the metal in 19 of the 24 that did (RPBE in 4, and rev-vdW-DF2 in 2 if every adsorbate crowds every other), and wrongly in 3 of the 11 that didn't. It was off by 78 K (16%; +58 K) in 18 lowest reported temperatures of growth, against 47 K for guessing, and by 267 K (50%; +255 K) in 8 of decomposition, or 126 K (24%; +37 K) with graphite, against 86 K. Temperatures outside 50 to 650 °C count as those ends, and without graphite 9 of the 15 precursors didn't decompose below 650 °C. Most of the processes that grew the metal burn the ligands of Ru, Rh or Ir, and none confirms the model's growth from a chloride, or of a silicide or an aluminide. The model also missed our pass mark on published processes for Co, Cu, Ni, Pt, W and four nitrides, with no silicide or aluminide among them. They were listed beforehand, but the model was then changed after runs on closely related cycles, and a few weren't calculated. In rev-vdW-DF2 it grew the metal in 13 of 15 that did (7 if every adsorbate crowds every other, and 4 in RPBE), though two of those were only a Cu precursor's own decomposition. The count stayed at 13 until more of nitrogen's steps were added, which made it 14, but that came after these results had been seen, so the gain is no test. It grew the metal in just 2 of 12 more that had been set aside as poorer tests. It grew a conducting nitride in 2 of 10 that did, and only from 450 °C. Of 28 that gave an oxide, another nitride or nothing, it wrongly grew the conductor in 11 (4 with that crowding), and nothing in 14. With O₂ or O₃ as the only co-reactant, all 12 processes of Co, Cu, Ni and W really gave oxides, but it gave the metal in 7. It was off by a mean 122 K (23% of the absolute temperature; +89 K with its sign) in 11 lowest reported temperatures of growth, most of all on the nitrides, against 79 K for guessing their median. In 11 temperatures of decomposition, many only bounds and none on Cu or Ni, it was off by 264 K (51%; +264 K), or 135 K (26%; +84 K) with graphite, against 66 K. Those figures count as 650 °C the 2 that didn't grow below that, and the 7 that didn't decompose (1 with graphite)."], "members": [{"member": "Ir(100)", "note": "Perhaps lower in rev-vdW-DF2, r²SCAN+rVV10, optB88-vdW and RPBE. As the precursor lands, a ligand already lets go of much of its hold on the metal, so its binding includes that, and its first barriers aren't those of the whole molecule. Whether a search finds such a form is partly chance, and can make similar precursors' binding differ by over 2 eV. The precursor's carbon has no sink in the model's main runs, so any that stays shuts the face, and limits the growth by assumption. A lack of deposition by the precursor alone, or a window's upper end, is therefore no sign that it's stable. In the other limit, if its carbon can also become graphite with no barrier, which may be too easy, the precursor alone first goes on depositing at 175 °C in rev-vdW-DF2. Only bare C atoms and chains become graphite, so any other fragments can jam the face, and delay that by over 100 K.", "rev-vdW-DF2": 323.0, "r²SCAN+rVV10": 323.0, "optB88-vdW": 323.0, "RPBE": 323.0}, {"member": "Ir(111)", "note": "None up to 923 K in RPBE. Perhaps lower in rev-vdW-DF2, r²SCAN+rVV10 and optB88-vdW. The precursor's carbon has no sink in the model's main runs, so any that stays shuts the face, and limits the growth by assumption. A lack of deposition by the precursor alone, or a window's upper end, is therefore no sign that it's stable. In the other limit, if its carbon can also become graphite with no barrier, which may be too easy, the precursor alone first goes on depositing at 150 °C in rev-vdW-DF2. Only bare C atoms and chains become graphite, so any other fragments can jam the face, and delay that by over 100 K. Near or below the simulated amounts of O*, DFT's layers rebuild the face or react, so their saturation is unsure, and a real face may go on reacting.", "rev-vdW-DF2": 323.0, "r²SCAN+rVV10": 323.0, "optB88-vdW": 323.0}, {"member": "Ir(211)", "note": "Perhaps lower in rev-vdW-DF2, r²SCAN+rVV10, optB88-vdW and RPBE. In the model all sites are alike, and each fragment and top has the best place that was found, so on this face every site can act as the step's edge, and the terraces have no paths of their own. The precursor's carbon has no sink in the model's main runs, so any that stays shuts the face, and limits the growth by assumption. A lack of deposition by the precursor alone, or a window's upper end, is therefore no sign that it's stable. In the other limit, if its carbon can also become graphite with no barrier, which may be too easy, the precursor alone first goes on depositing at 200 °C in rev-vdW-DF2. Only bare C atoms and chains become graphite, so any other fragments can jam the face, and delay that by over 100 K.", "rev-vdW-DF2": 323.0, "r²SCAN+rVV10": 323.0, "optB88-vdW": 323.0, "RPBE": 323.0}], "agreement": {"margin": 25.0, "all methods but RPBE": {"on_each_member's_sign": {"agree": 3, "disagree": 0}, "on_each_pair's_order": {"agree": 0, "disagree": 0, "too_close_to_tell": 3}}, "all methods": {"on_each_member's_sign": {"agree": 3, "disagree": 0}, "on_each_pair's_order": {"agree": 0, "disagree": 0, "too_close_to_tell": 3}}, "r²SCAN+rVV10 against rev-vdW-DF2": {"on_each_member's_sign": {"agree": 3, "disagree": 0}, "on_each_pair's_order": {"agree": 0, "disagree": 0, "too_close_to_tell": 3}, "mean_difference": 0.0, "mean_absolute_difference_as_percent_of_the_mean_size": 0.0, "mean_absolute_difference_in_changes_between_members_as_percent_of_their_mean_size": null}, "optB88-vdW against rev-vdW-DF2": {"on_each_member's_sign": {"agree": 3, "disagree": 0}, "on_each_pair's_order": {"agree": 0, "disagree": 0, "too_close_to_tell": 3}, "mean_difference": 0.0, "mean_absolute_difference_as_percent_of_the_mean_size": 0.0, "mean_absolute_difference_in_changes_between_members_as_percent_of_their_mean_size": null}, "RPBE against rev-vdW-DF2": {"on_each_member's_sign": {"agree": 2, "disagree": 0}, "on_each_pair's_order": {"agree": 0, "disagree": 0, "too_close_to_tell": 1}, "mean_difference": 0.0, "mean_absolute_difference_as_percent_of_the_mean_size": 0.0, "mean_absolute_difference_in_changes_between_members_as_percent_of_their_mean_size": null}}}, {"quantity": "the lowest temperature at which the precursor by itself goes on depositing if its carbon can also become graphite with no barrier, in K", "methods_and_checks": ["Our own mean-field simulations of thermal ALD on one face of the film, every 25 °C from 50 to 650 °C, with rate constants from plane-wave DFT: rev-vdW-DF2's structures and vibrations, and each functional's single points. Doses are 10 Pa of the precursor for 2 s and 100 Pa of each co-reactant for 10 s. optB88-vdW is close kin to rev-vdW-DF2, and RPBE has no dispersion, which can give a molecule a false barrier to landing. The model has only the film's own surface and buries free carbon only where a quantity says so, so it can miss the decomposition that ends a real window. It assumes that by-products never return, so that an uphill cycle can run, that a dose of Si or B limits itself, and that just one layer of a compound film can react in a cycle, and mixes freely. It also assumes that H and a co-reactant's own species don't crowd the precursor's, though in DFT's layers they do. Many windows rest on that, so a note gives rev-vdW-DF2's value with shared crowding where it differs. Each cycle has its own list of steps, whose choice can change a carbon-bearing precursor's growth hundreds of times, and decide whether there is any. A full layer can jam, since a step's products need their whole size in it, which can give a false lack of growth. Growth can be very sensitive to those sizes: making one residue 7% smaller cut one cycle's a hundredfold, and giving fragments that differ only in H their own sizes, in place of one, moved some onsets by over 200 K, in several functionals alike. Growth counts as the film's where it's near its composition, the precursor doesn't go on depositing with its residues, and no one foreign solid stays favoured, with over one atom a nm² of its foreign elements on the face, through all the doses (in unlimited growth, the precursor's) of the last cycle, or of most of the last ones where they swing. One usually is after some dose, so a real film may be impure. Growth doesn't count as self-limited where a longer dose of the precursor, or of a co-reactant with Al or Zn, was found to raise the deposit steeply, to several layers. All four functionals put every checked deposition from a halide, a carbonyl or RuO4 too far uphill, by about half of its enthalpy's mean size, so a lack of growth, or etching, may be false even where they agree. This model missed our pass mark against published processes (70% of each outcome right, and temperatures within 50 K, better than guessing their median and 75% in order). So did an earlier version, whose cases guided its changes. It ran at its own doses, on flat faces, and is fitted to no case, but wasn't built blind to any. Growth counted, self-limited or not, at any temperature that the paper tried, unless one foreign solid stayed favoured. The figures are rev-vdW-DF2's. Its new cases are too few for a pass. Of 6 processes that grew the metal, it grew it in 3, but all of those are just old cases with one more dose. In 6 that grew an oxide or a nitride, it grew no metal, but nothing else either. For 7 precursors, its temperatures of decomposition were a mean 219 K from the published ones (42% of the absolute temperature; +162 K with its sign), or 120 K (23%; +40 K) if their carbon can become graphite, against 85 K for guessing their median. Many of the published ones are only upper bounds, and one is disputed. On the old cases, which are no test of the changes, it grew the metal in 19 of the 24 that did (RPBE in 4, and rev-vdW-DF2 in 2 if every adsorbate crowds every other), and wrongly in 3 of the 11 that didn't. It was off by 78 K (16%; +58 K) in 18 lowest reported temperatures of growth, against 47 K for guessing, and by 267 K (50%; +255 K) in 8 of decomposition, or 126 K (24%; +37 K) with graphite, against 86 K. Temperatures outside 50 to 650 °C count as those ends, and without graphite 9 of the 15 precursors didn't decompose below 650 °C. Most of the processes that grew the metal burn the ligands of Ru, Rh or Ir, and none confirms the model's growth from a chloride, or of a silicide or an aluminide. The model also missed our pass mark on published processes for Co, Cu, Ni, Pt, W and four nitrides, with no silicide or aluminide among them. They were listed beforehand, but the model was then changed after runs on closely related cycles, and a few weren't calculated. In rev-vdW-DF2 it grew the metal in 13 of 15 that did (7 if every adsorbate crowds every other, and 4 in RPBE), though two of those were only a Cu precursor's own decomposition. The count stayed at 13 until more of nitrogen's steps were added, which made it 14, but that came after these results had been seen, so the gain is no test. It grew the metal in just 2 of 12 more that had been set aside as poorer tests. It grew a conducting nitride in 2 of 10 that did, and only from 450 °C. Of 28 that gave an oxide, another nitride or nothing, it wrongly grew the conductor in 11 (4 with that crowding), and nothing in 14. With O₂ or O₃ as the only co-reactant, all 12 processes of Co, Cu, Ni and W really gave oxides, but it gave the metal in 7. It was off by a mean 122 K (23% of the absolute temperature; +89 K with its sign) in 11 lowest reported temperatures of growth, most of all on the nitrides, against 79 K for guessing their median. In 11 temperatures of decomposition, many only bounds and none on Cu or Ni, it was off by 264 K (51%; +264 K), or 135 K (26%; +84 K) with graphite, against 66 K. Those figures count as 650 °C the 2 that didn't grow below that, and the 7 that didn't decompose (1 with graphite)."], "members": [{"member": "Ir(100)", "note": "No temperature can be given in RPBE. With shared crowding, 473 K. As the precursor lands, a ligand already lets go of much of its hold on the metal, so its binding includes that, and its first barriers aren't those of the whole molecule. Whether a search finds such a form is partly chance, and can make similar precursors' binding differ by over 2 eV. The precursor's carbon has no sink in the model's main runs, so any that stays shuts the face, and limits the growth by assumption. A lack of deposition by the precursor alone, or a window's upper end, is therefore no sign that it's stable. In the other limit, if its carbon can also become graphite with no barrier, which may be too easy, the precursor alone first goes on depositing at 175 °C in rev-vdW-DF2. Only bare C atoms and chains become graphite, so any other fragments can jam the face, and delay that by over 100 K.", "rev-vdW-DF2": 448.0, "r²SCAN+rVV10": 448.0, "optB88-vdW": 448.0}, {"member": "Ir(111)", "note": "No temperature can be given in RPBE. With shared crowding, 448 K. The precursor's carbon has no sink in the model's main runs, so any that stays shuts the face, and limits the growth by assumption. A lack of deposition by the precursor alone, or a window's upper end, is therefore no sign that it's stable. In the other limit, if its carbon can also become graphite with no barrier, which may be too easy, the precursor alone first goes on depositing at 150 °C in rev-vdW-DF2. Only bare C atoms and chains become graphite, so any other fragments can jam the face, and delay that by over 100 K. Near or below the simulated amounts of O*, DFT's layers rebuild the face or react, so their saturation is unsure, and a real face may go on reacting.", "rev-vdW-DF2": 423.0, "r²SCAN+rVV10": 473.0, "optB88-vdW": 423.0}, {"member": "Ir(211)", "note": "In the model all sites are alike, and each fragment and top has the best place that was found, so on this face every site can act as the step's edge, and the terraces have no paths of their own. The precursor's carbon has no sink in the model's main runs, so any that stays shuts the face, and limits the growth by assumption. A lack of deposition by the precursor alone, or a window's upper end, is therefore no sign that it's stable. In the other limit, if its carbon can also become graphite with no barrier, which may be too easy, the precursor alone first goes on depositing at 200 °C in rev-vdW-DF2. Only bare C atoms and chains become graphite, so any other fragments can jam the face, and delay that by over 100 K.", "rev-vdW-DF2": 473.0, "r²SCAN+rVV10": 498.0, "optB88-vdW": 498.0, "RPBE": 573.0}], "agreement": {"margin": 25.0, "all methods but RPBE": {"on_each_member's_sign": {"agree": 3, "disagree": 0}, "on_each_pair's_order": {"agree": 0, "disagree": 0, "too_close_to_tell": 3}}, "all methods": {"on_each_member's_sign": {"agree": 3, "disagree": 0}, "on_each_pair's_order": {"agree": 0, "disagree": 0, "too_close_to_tell": 3}}, "r²SCAN+rVV10 against rev-vdW-DF2": {"on_each_member's_sign": {"agree": 3, "disagree": 0}, "on_each_pair's_order": {"agree": 0, "disagree": 0, "too_close_to_tell": 3}, "mean_difference": 25.0, "mean_absolute_difference_as_percent_of_the_mean_size": 5.6, "mean_absolute_difference_in_changes_between_members_as_percent_of_their_mean_size": 100.0}, "optB88-vdW against rev-vdW-DF2": {"on_each_member's_sign": {"agree": 3, "disagree": 0}, "on_each_pair's_order": {"agree": 1, "disagree": 0, "too_close_to_tell": 2}, "mean_difference": 8.33, "mean_absolute_difference_as_percent_of_the_mean_size": 1.9, "mean_absolute_difference_in_changes_between_members_as_percent_of_their_mean_size": 50.0}}}, {"quantity": "the width of the film's window of self-limited growth up to 400 °C, in K (25 for each temperature in it)", "methods_and_checks": ["Our own mean-field simulations of thermal ALD on one face of the film, every 25 °C from 50 to 650 °C, with rate constants from plane-wave DFT: rev-vdW-DF2's structures and vibrations, and each functional's single points. Doses are 10 Pa of the precursor for 2 s and 100 Pa of each co-reactant for 10 s. optB88-vdW is close kin to rev-vdW-DF2, and RPBE has no dispersion, which can give a molecule a false barrier to landing. The model has only the film's own surface and buries free carbon only where a quantity says so, so it can miss the decomposition that ends a real window. It assumes that by-products never return, so that an uphill cycle can run, that a dose of Si or B limits itself, and that just one layer of a compound film can react in a cycle, and mixes freely. It also assumes that H and a co-reactant's own species don't crowd the precursor's, though in DFT's layers they do. Many windows rest on that, so a note gives rev-vdW-DF2's value with shared crowding where it differs. Each cycle has its own list of steps, whose choice can change a carbon-bearing precursor's growth hundreds of times, and decide whether there is any. A full layer can jam, since a step's products need their whole size in it, which can give a false lack of growth. Growth can be very sensitive to those sizes: making one residue 7% smaller cut one cycle's a hundredfold, and giving fragments that differ only in H their own sizes, in place of one, moved some onsets by over 200 K, in several functionals alike. Growth counts as the film's where it's near its composition, the precursor doesn't go on depositing with its residues, and no one foreign solid stays favoured, with over one atom a nm² of its foreign elements on the face, through all the doses (in unlimited growth, the precursor's) of the last cycle, or of most of the last ones where they swing. One usually is after some dose, so a real film may be impure. Growth doesn't count as self-limited where a longer dose of the precursor, or of a co-reactant with Al or Zn, was found to raise the deposit steeply, to several layers. All four functionals put every checked deposition from a halide, a carbonyl or RuO4 too far uphill, by about half of its enthalpy's mean size, so a lack of growth, or etching, may be false even where they agree. This model missed our pass mark against published processes (70% of each outcome right, and temperatures within 50 K, better than guessing their median and 75% in order). So did an earlier version, whose cases guided its changes. It ran at its own doses, on flat faces, and is fitted to no case, but wasn't built blind to any. Growth counted, self-limited or not, at any temperature that the paper tried, unless one foreign solid stayed favoured. The figures are rev-vdW-DF2's. Its new cases are too few for a pass. Of 6 processes that grew the metal, it grew it in 3, but all of those are just old cases with one more dose. In 6 that grew an oxide or a nitride, it grew no metal, but nothing else either. For 7 precursors, its temperatures of decomposition were a mean 219 K from the published ones (42% of the absolute temperature; +162 K with its sign), or 120 K (23%; +40 K) if their carbon can become graphite, against 85 K for guessing their median. Many of the published ones are only upper bounds, and one is disputed. On the old cases, which are no test of the changes, it grew the metal in 19 of the 24 that did (RPBE in 4, and rev-vdW-DF2 in 2 if every adsorbate crowds every other), and wrongly in 3 of the 11 that didn't. It was off by 78 K (16%; +58 K) in 18 lowest reported temperatures of growth, against 47 K for guessing, and by 267 K (50%; +255 K) in 8 of decomposition, or 126 K (24%; +37 K) with graphite, against 86 K. Temperatures outside 50 to 650 °C count as those ends, and without graphite 9 of the 15 precursors didn't decompose below 650 °C. Most of the processes that grew the metal burn the ligands of Ru, Rh or Ir, and none confirms the model's growth from a chloride, or of a silicide or an aluminide. The model also missed our pass mark on published processes for Co, Cu, Ni, Pt, W and four nitrides, with no silicide or aluminide among them. They were listed beforehand, but the model was then changed after runs on closely related cycles, and a few weren't calculated. In rev-vdW-DF2 it grew the metal in 13 of 15 that did (7 if every adsorbate crowds every other, and 4 in RPBE), though two of those were only a Cu precursor's own decomposition. The count stayed at 13 until more of nitrogen's steps were added, which made it 14, but that came after these results had been seen, so the gain is no test. It grew the metal in just 2 of 12 more that had been set aside as poorer tests. It grew a conducting nitride in 2 of 10 that did, and only from 450 °C. Of 28 that gave an oxide, another nitride or nothing, it wrongly grew the conductor in 11 (4 with that crowding), and nothing in 14. With O₂ or O₃ as the only co-reactant, all 12 processes of Co, Cu, Ni and W really gave oxides, but it gave the metal in 7. It was off by a mean 122 K (23% of the absolute temperature; +89 K with its sign) in 11 lowest reported temperatures of growth, most of all on the nitrides, against 79 K for guessing their median. In 11 temperatures of decomposition, many only bounds and none on Cu or Ni, it was off by 264 K (51%; +264 K), or 135 K (26%; +84 K) with graphite, against 66 K. Those figures count as 650 °C the 2 that didn't grow below that, and the 7 that didn't decompose (1 with graphite)."], "members": [{"member": "Ir(100)", "note": "With shared crowding, 150 K. The precursor's own deposition leaves 125 K of rev-vdW-DF2's window if its carbon can also become graphite with no barrier. At 200 °C rev-vdW-DF2 favours solid C after Ir(C2H4)2(acac), by 1.00 eV an atom; and IrO2 after O3, by 0.51 eV an atom. The model keeps such atoms on top, for another dose to remove, so a real film may be less pure, or that solid. As the precursor lands, a ligand already lets go of much of its hold on the metal, so its binding includes that, and its first barriers aren't those of the whole molecule. Whether a search finds such a form is partly chance, and can make similar precursors' binding differ by over 2 eV. The precursor's carbon has no sink in the model's main runs, so any that stays shuts the face, and limits the growth by assumption. A lack of deposition by the precursor alone, or a window's upper end, is therefore no sign that it's stable. In the other limit, if its carbon can also become graphite with no barrier, which may be too easy, the precursor alone first goes on depositing at 175 °C in rev-vdW-DF2. Only bare C atoms and chains become graphite, so any other fragments can jam the face, and delay that by over 100 K. IrO2 or IrO3 leaves as fast as its vapour pressure in the model allows at 325 to 650 °C in rev-vdW-DF2; 500 to 650 °C in r²SCAN+rVV10; 350 to 650 °C in optB88-vdW. That rate is an upper bound, and the pressure can be several powers of ten off, so any etching, onset or end of growth there is unsure. Up to 400 °C the film is etched as IrO3 in only some functionals (400 °C in rev-vdW-DF2; 50 to 400 °C in RPBE), so that may be their error. At 50 °C that gas's vapour pressure is about 1e-21 Pa in rev-vdW-DF2, 1e-30 Pa in r²SCAN+rVV10, 1e-22 Pa in optB88-vdW and 1e2 Pa in RPBE.", "rev-vdW-DF2": 325.0, "r²SCAN+rVV10": 325.0, "optB88-vdW": 325.0, "RPBE": 0.0}, {"member": "Ir(111)", "note": "With shared crowding, 50 K. The precursor's own deposition leaves 25 K of rev-vdW-DF2's window if its carbon can also become graphite with no barrier. At 275 °C rev-vdW-DF2 favours solid C after Ir(C2H4)2(acac), by 0.99 eV an atom; and IrO2 after O3, by 1.02 eV an atom. The model keeps such atoms on top, for another dose to remove, so a real film may be less pure, or that solid. The precursor's carbon has no sink in the model's main runs, so any that stays shuts the face, and limits the growth by assumption. A lack of deposition by the precursor alone, or a window's upper end, is therefore no sign that it's stable. In the other limit, if its carbon can also become graphite with no barrier, which may be too easy, the precursor alone first goes on depositing at 150 °C in rev-vdW-DF2. Only bare C atoms and chains become graphite, so any other fragments can jam the face, and delay that by over 100 K. IrO2 or IrO3 leaves as fast as its vapour pressure in the model allows at 325 to 350 and 425 to 650 °C in rev-vdW-DF2; 500 to 650 °C in r²SCAN+rVV10; 325 to 650 °C in optB88-vdW. That rate is an upper bound, and the pressure can be several powers of ten off, so any etching, onset or end of growth there is unsure. Up to 400 °C the film is etched as IrO3 in only some functionals (50 to 400 °C in RPBE), so that may be their error. At 50 °C that gas's vapour pressure is about 1e-21 Pa in rev-vdW-DF2, 1e-30 Pa in r²SCAN+rVV10, 1e-22 Pa in optB88-vdW and 1e2 Pa in RPBE. Near or below the simulated amounts of O*, DFT's layers rebuild the face or react, so their saturation is unsure, and a real face may go on reacting.", "rev-vdW-DF2": 250.0, "r²SCAN+rVV10": 250.0, "optB88-vdW": 175.0, "RPBE": 0.0}, {"member": "Ir(211)", "note": "With shared crowding, 25 K. The precursor's own deposition leaves 0 K of rev-vdW-DF2's window if its carbon can also become graphite with no barrier. At 300 °C rev-vdW-DF2 favours solid C after Ir(C2H4)2(acac), by 1.05 eV an atom; and IrO2 after O3, by 1.06 eV an atom. The model keeps such atoms on top, for another dose to remove, so a real film may be less pure, or that solid. In the model all sites are alike, and each fragment and top has the best place that was found, so on this face every site can act as the step's edge, and the terraces have no paths of their own. The precursor's carbon has no sink in the model's main runs, so any that stays shuts the face, and limits the growth by assumption. A lack of deposition by the precursor alone, or a window's upper end, is therefore no sign that it's stable. In the other limit, if its carbon can also become graphite with no barrier, which may be too easy, the precursor alone first goes on depositing at 200 °C in rev-vdW-DF2. Only bare C atoms and chains become graphite, so any other fragments can jam the face, and delay that by over 100 K. IrO2 or IrO3 leaves as fast as its vapour pressure in the model allows at 325 and 400 to 650 °C in rev-vdW-DF2; 500 to 650 °C in r²SCAN+rVV10; 325 to 650 °C in optB88-vdW; 75 °C in RPBE. That rate is an upper bound, and the pressure can be several powers of ten off, so any etching, onset or end of growth there is unsure. Up to 400 °C the film is etched as IrO3 in only some functionals (400 °C in rev-vdW-DF2; 50 to 400 °C in RPBE), so that may be their error. At 50 °C that gas's vapour pressure is about 1e-21 Pa in rev-vdW-DF2, 1e-30 Pa in r²SCAN+rVV10, 1e-22 Pa in optB88-vdW and 1e2 Pa in RPBE. In rev-vdW-DF2 at 50 to 100 and 175 to 475 °C the cycles leave over 1.5 units of adsorbed oxide on each nm². It's crowded by its footprint, a rough rule on which the growth can depend strongly.", "rev-vdW-DF2": 200.0, "r²SCAN+rVV10": 225.0, "optB88-vdW": 200.0, "RPBE": 0.0}], "agreement": {"margin": 25.0, "all methods but RPBE": {"on_each_member's_sign": {"agree": 3, "disagree": 0}, "on_each_pair's_order": {"agree": 2, "disagree": 0, "too_close_to_tell": 1}}, "all methods": {"on_each_member's_sign": {"agree": 0, "disagree": 0, "too_close_to_tell": 3}, "on_each_pair's_order": {"agree": 0, "disagree": 0, "too_close_to_tell": 3}}, "r²SCAN+rVV10 against rev-vdW-DF2": {"on_each_member's_sign": {"agree": 3, "disagree": 0}, "on_each_pair's_order": {"agree": 2, "disagree": 0, "too_close_to_tell": 1}, "mean_difference": 8.33, "mean_absolute_difference_as_percent_of_the_mean_size": 3.2, "mean_absolute_difference_in_changes_between_members_as_percent_of_their_mean_size": 20.0}, "optB88-vdW against rev-vdW-DF2": {"on_each_member's_sign": {"agree": 3, "disagree": 0}, "on_each_pair's_order": {"agree": 2, "disagree": 0, "too_close_to_tell": 1}, "mean_difference": -25.0, "mean_absolute_difference_as_percent_of_the_mean_size": 9.7, "mean_absolute_difference_in_changes_between_members_as_percent_of_their_mean_size": 60.0}, "RPBE against rev-vdW-DF2": {"on_each_member's_sign": {"agree": 0, "disagree": 0, "too_close_to_tell": 3}, "on_each_pair's_order": {"agree": 0, "disagree": 0, "too_close_to_tell": 3}, "mean_difference": -258.0, "mean_absolute_difference_as_percent_of_the_mean_size": 100.0, "mean_absolute_difference_in_changes_between_members_as_percent_of_their_mean_size": 100.0}}}]}